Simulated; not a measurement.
{"reaction": "MoHCp(CO)3 + SiH3N(CH3)2 → Mo(N(CH3)2)Cp(CO)3 + SiH4", "what": "Exchange of ligands in the gas: H on Mo changes places with N(CH3)2 on the Si of SiH3N(CH3)2.", "abbreviations": {"Cp": "cyclopentadienyl, C5H5"}, "about": "One reaction of two uncharged molecules in the gas. The first is a precursor for atomic layer or chemical vapour deposition, a fragment of one or the product of its earlier exchanges, and the other a co-reactant, etchant, by-product or radical that it may meet. Such reactions run where doses overlap, and are only analogues of those on a surface. The reaction was listed by rule, so the same pair may react faster in another way, and its molecules may never have been made. Each is taken as a monomer, though some, such as BH3 and many of Al's, dimerise. Formulas show which atoms are joined, and no multiple bonds.", "method": {"program": "PySCF 2.15.1, in Gaussian basis sets with density fitting. Elements beyond Kr have scalar-relativistic core potentials, and lighter ones no relativity.", "search": "The learned potential OrbMol-v2 searched each molecule's shapes, conformers and spins. It sought the path from random guesses with the bonds half made, and by drawing the free molecules together, and followed each saddle down on both sides. Isomers of one complex are taken to interconvert freely.", "structures": "The lowest few forms of each molecule and the lowest path's saddles were relaxed in ωB97X-D3(BJ), in def2-TZVP with def2-SVP on C and H. So were that path's intermediates, and the reactants' complex and the deepest one where the potential binds them by over 34 kJ/mol, in one whole spin. That functional also gave the harmonic vibrations (by finite differences), the dipoles, the Mayer bond orders and the Hirshfeld charges, whose free atoms are spherical, spin-restricted Hartree–Fock ones.", "energies": "Single points on those structures in def2-TZVPD, with no counterpoise correction. ωB97M-V is the main method, and each molecule has the spin that is lowest in it. Open shells are unrestricted, and so is a singlet saddle, pair's complex or molecule with a partly filled d shell, where ωB97X-D3(BJ) finds that lower. Those states were tested for stability only in that functional, from which the others start. The d⁰ molecules of Cr, Ru and Os were tested too, unless a doubt says otherwise, but are taken as open shells only where all four functionals prefer that by 8 kJ/mol or more, since exact exchange favours it. Other singlet molecules are restricted and untested. r²SCAN has no exact exchange, and usually puts barriers too low. Spin–orbit coupling is left out, but for the levels of free O, OH and halogen atoms, which are from separate first-order PBE0 runs in our DFT code.", "thermal_terms": "Ideal gases at 1 bar, of rigid rotors with unscaled harmonic vibrations, each in one conformer. The entropy of modes under about 100 cm⁻¹ is damped by Grimme's formula. All the methods share these terms.", "rates": "Transition-state theory from the free reactants over each saddle, with Eckart's tunnelling. That is in series with their meeting, as hard spheres 5 Å across, and with the products' parting, by detailed balance with such a meeting (or for a single product, with its falling apart at kT/h). They're forward rates, in the limit of high pressure, with any complex in a steady state. An error of 10 kJ/mol changes one eightfold at 300 °C. The shared entropies' error can be tenfold too, and isn't in the spread."}, "known_errors": ["Against measurements on small molecules, ωB97M-V missed three of our five marks. Its reaction enthalpies are off by 7 kJ/mol on average (8%) in 27 cases with no transition metal, which passed, and by 20 (24%) in 14 with one, which missed. Its 16 rates of abstraction are off threefold on average, which passed. Its 12 other rates are off twentyfold, and their changes between like cases by 106%, which missed. The worst are its only two of transition metals: Ti(NMe2)4 with NH3 is ten million times too slow, for no known reason, and Fe(CO)4 with H2, which changes spin, 20,000 times too fast. Its 20 activation energies are off by 7 kJ/mol (42%), which missed. In that order CCSD(T), which lacks that Ti case, is off by 6%, 16%, elevenfold, eightfold and 21%. Four more cases have no calculated rate. Nearly all the rates are of silanes and germanes, and none is of Mo, W, Ru, Rh or Ir, nor of an exchange between centres, a silylation, an addition to an oxo or a transfer of O.", "In 47 random cases with a rate, most of them small, a separate search from other random starts gave one over ten times higher in 1 (2%), by 300,000 times, and over ten times lower in 2.", "DFT refines only the potential's lowest saddle for a stage, unless that fails. "], "molecules": {"MoHCp(CO)3": {"spin": "singlet", "reacting_bonds": ["Mo–H 1.70 Å, order 0.72"], "charges_e": ["Mo +0.30"], "dipole_D": 3.69, "symmetry_number": 1}, "SiH3N(CH3)2": {"spin": "singlet", "reacting_bonds": ["Si–N 1.72 Å, order 1.11"], "charges_e": ["Si +0.34"], "dipole_D": 1.06, "symmetry_number": 1}, "Mo(N(CH3)2)Cp(CO)3": {"spin": "singlet", "reacting_bonds": ["Mo–N 2.10 Å, order 0.72"], "charges_e": ["Mo +0.40"], "dipole_D": 2.89, "symmetry_number": 1}, "SiH4": {"spin": "singlet", "reacting_bonds": ["Si–H 1.48 Å, order 0.96"], "charges_e": ["Si +0.29"], "dipole_D": 0.0, "symmetry_number": 12}}, "reaction_enthalpy_at_298_K_kJ_mol": {"ωB97M-V": 124.8, "PW6B95-D3(BJ)": 115.6, "PBE0-D3(BJ)": 123.5, "r²SCAN-D4": 109.7, "range": "15.1 kJ/mol, 13% of their mean size", "signs": "agree"}, "of_which_zero_point_kJ_mol": -4.3, "reaction_entropy_at_298_K_J_mol_K": -35.8, "ωB97M-V_reaction_free_energy_at_1_bar_kJ_mol": {"100 °C": 138.3, "200 °C": 142.1, "300 °C": 145.9, "400 °C": 149.7}, "paths": [{"whole_spin": "singlet", "tries": 312, "path": "The lowest found. A lower one may exist.", "stages": [{"saddle_between": "the reactants' complex and the products' complex, by descents on the potential, whose saddle is like this one", "imaginary_mode_cm-1": "266i", "enthalpy_over_the_free_reactants_at_298_K_kJ_mol": {"ωB97M-V": 242.4, "PW6B95-D3(BJ)": 228.9, "PBE0-D3(BJ)": 233.0, "r²SCAN-D4": 222.3, "range": "20.1 kJ/mol, 9% of their mean size", "signs": "agree"}, "of_which_zero_point_kJ_mol": 4.1, "entropy_at_298_K_J_mol_K": -208.9, "parting": ["Mo–H 2.17 Å, order 0.35", "Si–N 1.91 Å, order 0.64"], "forming": ["Mo–N 2.24 Å, order 0.50", "Si–H 1.63 Å, order 0.61"], "other_bonds_between_the_two": ["Mo–Si 3.20 Å, order 0.17"], "charge_on_the_first_reactants_atoms_e": 0.16, "structure_Å": "Mo 0.00 0.00 0.00; C -0.59 -1.40 1.74; H -0.71 -2.44 1.45; C 0.61 -0.79 2.18; H 1.56 -1.31 2.33; C 0.28 0.53 2.67; H 0.98 1.26 3.08; C -1.06 0.77 2.41; H -1.59 1.71 2.56; C -1.60 -0.39 1.74; H -2.65 -0.54 1.49; C -0.69 1.22 -1.50; O -1.17 1.87 -2.30; C 1.03 -1.46 -0.79; O 1.66 -2.32 -1.23; C -1.29 -1.12 -0.98; O -2.02 -1.79 -1.55; H 0.02 2.12 0.49; C 3.03 0.63 0.32; H 3.31 -0.40 0.03; H 2.78 0.65 1.38; H 3.89 1.29 0.15; N 1.88 1.11 -0.49; C 2.33 1.17 -1.89; H 3.19 1.86 -1.97; H 2.63 0.18 -2.25; H 1.53 1.55 -2.54; Si 1.43 2.85 0.15; H 0.71 3.76 -0.81; H 1.49 3.28 1.59; H 2.86 3.29 -0.21"}]}], "rates": {"°C": [100, 200, 300, 400], "log10_rate_constant_cm3_per_molecule_and_s": {"ωB97M-V": [-51.3, -43.9, -39.1, -35.6], "PW6B95-D3(BJ)": [-49.4, -42.4, -37.8, -34.6], "PBE0-D3(BJ)": [-49.9, -42.8, -38.2, -34.9], "r²SCAN-D4": [-48.4, -41.7, -37.2, -34.1], "range": [2.9, 2.2, 1.9, 1.5]}, "ωB97M-V_log10_chance_per_collision": [-41.7, -34.4, -29.6, -26.2], "ωB97M-V_limited_at_300_°C_by": "a saddle", "ωB97M-V_tunnelling_factor_at_the_highest_saddle": [1.0, 1.0, 1.0, 1.0]}, "doubts": ["Some of these results are doubtful; see the notes after them."], "notes_on_the_results": {"doubts": ["On the potential the singlet saddle's descent towards the reactants stops in a strained form, about 136 kJ/mol over them. The way between the two wasn't sought, so the barrier may be higher."]}, "run_times": ["search over shapes, conformers and spins, with the learned potential OrbMol-v2, 3 runs (5 to 18 atoms): 13 to 160 s each on 4 vCPUs (AMD EPYC, Intel Xeon).", "ωB97X-D3(BJ) relaxations and vibrations, and single points in four functionals, in PySCF (18 atoms): 3,299 s on 8 vCPUs (AMD EPYC).", "ωB97X-D3(BJ) relaxations and vibrations, and single points in four functionals, in PySCF, 2 runs (5 to 13 atoms): 24 to 245 s each on 4 vCPUs (AMD EPYC).", "search over shapes, conformers and spins, with the learned potential OrbMol-v2 (26 atoms): 289 s on 16 vCPUs (AMD EPYC).", "ωB97X-D3(BJ) relaxations and vibrations, and single points in four functionals, in PySCF (26 atoms): 8,192 s on 16 vCPUs (AMD EPYC).", "search for a reaction's path, with the learned potential OrbMol-v2, 3 runs (31 atoms): 3,015 to 3,610 s each on 16 vCPUs (AMD EPYC).", "ωB97X-D3(BJ) saddle search and vibrations, and single points in four functionals, in PySCF (31 atoms): 7,217 s on 16 vCPUs (AMD EPYC)."]}